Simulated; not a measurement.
{"subject": "Segregation of Hf to the (11-22)[1-100] symmetric tilt boundary of Ru (hcp)", "series": ["Guests at the (11-22)[1-100] symmetric tilt boundary of Ru (hcp), in which the guest changes", "Hf at the grain boundaries of Ru (hcp), in which the boundary changes", "Hf at the (11-22)[1-100] symmetric tilt boundary of hcp metals, in which the host changes"], "method": "Plane-wave PAW r²SCAN, at a cutoff of 450 eV, with no spin–orbit coupling, zero-point energy or entropy. The periodic cell has 176 sites and one guest for every 0.95 nm² of the boundary, 10.1 Å from its images. Its size is fixed, and its second boundary, whose atoms are held, is 12.7 Å away. The learned potential PET-MAD proposed forms at the boundary from 19 starts. r²SCAN relaxed 4 of those forms, mostly the likeliest to be lowest. The perfect crystal, in a cell of 96 sites, was searched likewise. The starts had the guest both on sites and in holes, and an atom that it replaces goes to the perfect crystal. A guest beside a vacancy wasn't tried, and a large one may lie lower there. Relaxations ran to 0.015 eV/Å, looser than the program's default, on 4 k-points with a Gaussian smearing of 0.25 eV. Each energy is a single point on 25 k-points, at a smearing of 0.15 eV, with a search for lower electronic states, extrapolated to no smearing. In those the program solves a few k-points and interpolates to the rest, which isn't its default, and the search's trials take a coarser mesh. The other cells' meshes are about as dense. The other methods are such single points on r²SCAN's lowest structures, scaled to their own volume of Ru: PBEsol (360 eV, lengths × 0.9954) and RPBE (360 eV, lengths × 1.0116). Neighbours are an element's atoms up to 1.25 times as far as its nearest. A segregation energy is a form's energy less that of the guest's lowest form in the perfect crystal, so a negative one means that the boundary binds it. Whether the guest would dissolve or precipitate isn't tested.", "known_errors": "In our tests on 14 cases in metals, twice the area moved the lowest segregation energy by 0.04 eV on average (6% of the mean size, and at most 0.20 eV), and the change in the work of separation by 0.05 eV on average (5% of the mean size, and at most 0.39 eV). Harder searches on other potentials found a form over 0.05 eV lower, in the bulk or at the boundary, in none of 40 random cases, and on the faces in 1 of 40.", "lab_check": "This sort missed its lab check, of segregation energies in metals. Differences between guests' enthalpies in one metal were off by 0.43 eV, or 139% of their measured size. The median of three of our higher-energy boundaries stood for a polycrystal. Ours is the lowest site's energy at 0 K, while a measurement is made hot, and averages over many sites.", "clean_boundary": {"method": "r²SCAN", "crystal": "hcp", "disorientation_deg": 64.8, "energy_J_m2": 0.768, "excess_volume_A": 0.13, "work_of_separation_J_m2": 6.07, "roomiest_hole_radius_A": 2.03, "roomiest_hole_radius_in_the_bulk_A": 1.89, "repeat_in_coincidence_cells": 1, "found_by": "A search of 2,347 trials on interatomic potentials, ranked by the learned PET-MAD, varied the grains' slide, the boundary's number of atoms and its repeat, at the crystal's composition. r²SCAN relaxed the lowest candidates, and this is the lowest of those that ended soundly, or the simplest that ties with it."}, "in_the_perfect_crystal": [{"form": "in place of Ru", "r²SCAN": {"site_without_the_guest": {"neighbours": "12 Ru at a mean 2.67 Å", "Voronoi_volume_A3": 13.5}, "guest_to_neighbours_A": {"Ru": [2.71, 2.71, 2.71, 2.71, 2.71, 2.71, 2.76, 2.76, 2.76, 2.76, 2.76, 2.76]}, "guest_Voronoi_volume_A3": 14.4, "largest_move_of_the_host_A": 0.06, "guest_Bader_charge_e": 1.61}}], "at_the_boundary": [{"form": "in place of Ru, on the plane (the roomiest site)", "such_places_per_nm2": 8.46, "r²SCAN": {"site_without_the_guest": {"neighbours": "12 Ru at a mean 2.71 Å", "Voronoi_volume_A3": 14.2}, "guest_to_neighbours_A": {"Ru": [2.69, 2.76, 2.76, 2.76, 2.76, 2.76, 2.76, 2.76, 2.76, 2.8, 2.82, 2.82]}, "guest_Voronoi_volume_A3": 15.2, "largest_move_of_the_host_A": 0.11, "guest_Bader_charge_e": 1.64, "segregation_energy_eV": -0.54}}, {"form": "in place of Ru, 1.2 Å from the plane", "such_places_per_nm2": 16.92, "r²SCAN": {"site_without_the_guest": {"neighbours": "11 Ru at a mean 2.66 Å", "Voronoi_volume_A3": 13.8}, "guest_to_neighbours_A": {"Ru": [2.55, 2.7, 2.72, 2.73, 2.73, 2.73, 2.73, 2.74, 2.77, 2.78, 2.83]}, "guest_Voronoi_volume_A3": 15.0, "largest_move_of_the_host_A": 0.12, "guest_Bader_charge_e": 1.6, "segregation_energy_eV": -0.2}}, {"form": "in place of Ru, 2.3 Å from the plane", "such_places_per_nm2": 16.92, "r²SCAN": {"site_without_the_guest": {"neighbours": "12 Ru at a mean 2.68 Å", "Voronoi_volume_A3": 13.6}, "guest_to_neighbours_A": {"Ru": [2.69, 2.71, 2.72, 2.72, 2.73, 2.73, 2.74, 2.74, 2.77, 2.78, 2.79, 2.79]}, "guest_Voronoi_volume_A3": 14.6, "largest_move_of_the_host_A": 0.1, "guest_Bader_charge_e": 1.61, "segregation_energy_eV": -0.16}}, {"form": "in place of Ru, 3.5 Å from the plane (the tightest site)", "such_places_per_nm2": 16.92, "r²SCAN": {"site_without_the_guest": {"neighbours": "12 Ru at a mean 2.67 Å", "Voronoi_volume_A3": 13.4}, "guest_to_neighbours_A": {"Ru": [2.69, 2.69, 2.71, 2.71, 2.71, 2.72, 2.73, 2.74, 2.75, 2.76, 2.76, 2.78]}, "guest_Voronoi_volume_A3": 14.4, "largest_move_of_the_host_A": 0.07, "guest_Bader_charge_e": 1.6, "segregation_energy_eV": -0.02}}], "lowest_form": {"segregation_energy_eV": {"r²SCAN": -0.54, "PBEsol": -0.57, "RPBE": -0.53}, "agreement": "The methods agree on the sign. In r²SCAN, PBEsol and RPBE the boundary binds the guest. They span 0.04 eV, or 7% of the largest."}, "cohesion": {"method": "The cell is parted at the weakest cut that was found for the clean boundary (others may be as weak) by 13 Å of vacuum, with a dipole correction, and relaxed. The change in the work of separation is the guest's energy on the faces less that in its lowest form at the boundary (Rice and Wang's measure), so a positive one strengthens it and a negative one embrittles it. This is ideal brittle parting, with no plasticity, and it matters only as far as the guest gathers there. r²SCAN relaxed 3 of the potential's forms on the faces.", "lab_check": "This sort passed its lab check, of the sign of a guest's effect on cohesion in metals. Most of those measurements are loose, and the size of the change is unchecked.", "doubts": ["Some of these results are doubtful; see the notes after them."], "with_the_guest_in_its_lowest_form_on_or_just_under_either_face": {"form": "in place of Ru, 0.2 Å beyond the outermost plane of a face", "r²SCAN": {"site_without_the_guest": {"neighbours": "7 Ru at a mean 2.61 Å"}, "guest_to_neighbours_A": {"Ru": [2.67, 2.68, 2.74, 2.77, 2.79, 2.8, 2.87]}, "largest_move_of_the_host_A": 0.1, "guest_Bader_charge_e": 1.43, "change_in_work_function_eV": -0.28, "segregation_energy_eV": -1.11}, "change_in_work_of_separation_eV_per_guest": {"r²SCAN": -0.57, "PBEsol": -0.74, "RPBE": -0.48}, "at_this_coverage": {"r²SCAN": {"J_m2": -0.1, "percent_of_the_clean_work": -1.6}}, "agreement": "The methods agree on the sign. In r²SCAN, PBEsol and RPBE it lowers the work of separation of the boundary. They span 0.26 eV, or 35% of the largest."}, "with_the_guest_left_where_that_cut_finds_it": "the same form", "notes_on_the_results": {"doubts": ["In r²SCAN, on the faces, the cell without the guest is magnetic, which may be an artefact."]}}, "structure": {"about": "The lowest form at the boundary, relaxed in r²SCAN, in Å, from the guest outwards. The boundary is normal to z.", "cell": [[9.367, 5.048, 0.0], [0.0, 10.095, 0.0], [0.0, 0.0, 25.381]], "atoms": "Hf 0.00 0.00 0.00; Ru -0.90 -2.53 0.00; Ru 2.36 -0.66 -1.27; Ru -0.03 -1.39 -2.38; Ru -0.03 -1.40 2.38; Ru 2.36 -0.66 1.27; Ru -0.85 1.17 -2.35; Ru -0.85 1.17 2.35; Ru 1.54 1.91 1.27; Ru 1.54 1.91 -1.27; Ru -0.84 2.67 0.00; Ru -2.43 -0.67 1.26; Ru -2.44 -0.67 -1.26; Ru 1.50 -3.17 1.25; Ru 1.50 -3.17 -1.25; Ru 1.51 0.44 3.49; Ru 1.51 0.44 -3.49; Ru -3.16 1.87 -1.25; Ru -3.16 1.87 1.25; Ru -0.03 3.67 2.32; Ru -0.03 3.67 -2.32; Ru 3.85 -2.45 0.00; Ru -0.84 -3.90 -2.33; Ru -0.84 -3.90 2.33; Ru 3.84 1.17 -2.34; Ru 3.84 1.17 2.34; Ru 3.85 2.61 0.00; Ru 4.65 0.07 0.00; Ru -3.20 -3.18 1.26; Ru -3.20 -3.18 -1.26; Ru 2.30 -2.08 3.52; Ru 2.30 -2.08 -3.52; Ru -0.83 -0.28 4.64; Ru -0.83 -0.28 -4.64; Ru -2.38 -2.08 3.51; Ru -2.38 -2.08 -3.51; Ru -3.17 0.45 -3.51; Ru -3.17 0.45 3.51; Ru -0.01 -4.97 0.00; Ru 2.31 4.42 -1.25; Ru 2.32 4.42 1.25; Ru 2.30 2.97 3.52; Ru 2.30 2.97 -3.52; Ru -0.04 2.25 4.64; Ru -0.04 2.24 -4.64; Ru -2.39 2.97 3.51; Ru -2.39 2.97 -3.51; Ru 4.67 -1.36 2.33; Ru 4.67 -1.36 -2.33; Ru -0.05 -2.81 4.63; Ru -0.05 -2.81 -4.63; Ru 3.86 -0.28 4.63; Ru 3.86 -0.28 -4.63; Ru 1.51 -1.01 5.79; Ru 1.51 -1.02 -5.79; Ru -2.38 -5.69 1.25; Ru -2.38 -5.69 -1.26; Ru 4.65 3.69 -2.34; Ru 4.65 3.69 2.34; Ru 2.29 1.51 5.79; Ru 2.29 1.51 -5.79; Ru -2.39 1.51 5.79; Ru -2.39 1.51 -5.79; Ru -3.17 -4.61 -3.52; Ru -3.17 -4.61 3.52; Ru -3.17 -1.02 -5.79; Ru -3.17 -1.01 5.79; Ru 1.51 5.49 -3.51; Ru 1.51 5.49 3.51; Ru 4.63 2.24 -4.64; Ru 4.63 2.24 4.64; Ru 4.65 5.14 0.00; Ru -0.05 0.79 6.91; Ru -0.05 0.79 -6.91; Ru -0.83 -5.33 4.63; Ru -0.83 -5.33 -4.63; Ru 2.30 -3.54 5.79; Ru 2.30 -3.54 -5.79; Ru -0.83 -1.73 6.91; Ru -0.83 -1.73 -6.92; Ru -2.39 -3.54 5.80; Ru -2.39 -3.54 -5.80; Ru 1.51 4.03 -5.79; Ru 1.51 4.03 5.79; Ru 3.84 6.22 -2.33; Ru 3.84 6.22 2.33; Ru 3.86 4.77 4.63; Ru 3.86 4.77 -4.64; Ru -0.83 3.32 6.91; Ru -0.83 3.32 -6.92; Ru 3.85 -1.73 6.91; Ru 3.85 -1.73 -6.91; Ru -0.04 -4.25 6.91; Ru -0.04 -4.25 -6.92; Ru 4.64 0.79 6.91; Ru 4.64 0.79 -6.91; Ru 2.29 0.06 8.07; Ru 2.29 0.06 -8.07; Ru -2.39 0.06 8.07; Ru -2.39 0.06 -8.07; Ru 1.51 -2.47 8.07; Ru 1.51 -2.46 -8.07; Ru 3.85 3.32 6.91; Ru 3.85 3.32 -6.91; Ru 1.51 2.58 8.07; Ru 1.51 2.58 -8.07; Ru -3.17 -6.06 5.79; Ru -3.17 -6.06 -5.79; Ru -3.17 -2.46 -8.07; Ru -3.17 -2.46 8.07; Ru -3.17 2.58 8.07; Ru -3.17 2.58 -8.07; Ru -0.04 -0.66 9.19; Ru -0.05 -0.66 -9.19; Ru -0.83 1.86 9.19; Ru -0.83 1.86 -9.19; Ru -0.83 -3.18 9.19; Ru -0.83 -3.18 -9.19; Ru -2.39 -4.99 8.07; Ru -2.39 -4.99 -8.07; Ru 4.64 7.29 -4.64; Ru 4.64 7.29 4.63; Ru 2.29 5.11 -8.07; Ru 2.29 5.11 8.07; Ru 3.85 1.86 9.19; Ru 3.85 1.86 -9.19; Ru 4.64 5.84 6.91; Ru 4.64 5.84 -6.91; Ru -0.04 4.38 9.19; Ru -0.05 4.38 -9.19; Ru 4.64 -0.66 9.19; Ru 4.64 -0.66 -9.19; Ru 1.49 1.14 10.37; Ru 1.49 1.14 -10.37; Ru 2.31 -1.38 10.37; Ru 2.31 -1.38 -10.37; Ru -2.37 -1.38 10.37; Ru -2.37 -1.38 -10.37; Ru -3.19 1.14 10.37; Ru -3.19 1.14 -10.37; Ru 1.49 -3.91 10.37; Ru 1.49 -3.91 -10.37; Ru 4.64 4.39 9.19; Ru 4.64 4.39 -9.19; Ru 2.31 3.66 10.37; Ru 2.31 3.66 -10.37; Ru -2.37 3.66 10.37; Ru -2.37 3.66 -10.37; Ru -0.84 0.43 11.44; Ru -0.84 0.43 -11.44; Ru -3.19 -3.91 10.37; Ru -3.19 -3.91 -10.37; Ru -0.04 -2.09 11.44; Ru -0.04 -2.09 -11.44; Ru -0.04 2.95 11.44; Ru -0.04 2.95 -11.44; Ru 3.84 0.43 11.44; Ru 3.84 0.43 -11.44; Ru 3.85 6.91 -9.19; Ru 3.85 6.91 9.19; Ru -0.84 -4.62 11.44; Ru -0.84 -4.62 -11.44; Ru 4.65 -2.09 11.44; Ru 4.65 -2.09 -11.44; Ru 4.65 2.95 11.44; Ru 4.65 2.95 -11.44; Ru 1.49 -0.30 12.69; Ru 2.31 2.22 12.69; Ru -3.19 -0.30 12.69; Ru -2.37 2.22 12.69; Ru 2.31 -2.83 12.69; Ru -2.37 -2.83 12.69; Ru 3.84 5.48 11.44; Ru 3.84 5.48 -11.44; Ru 1.49 4.74 12.69; Ru -3.19 -5.35 12.69"}, "run_times": ["relaxations with the learned potential PET-MAD, which propose the guest's sites, 3 runs (96 to 176 atoms): 118 to 201 s each on 16 vCPUs (AMD EPYC).", "r²SCAN relaxation, 5 runs (96 to 176 atoms): 79 to 645 s each on 8 vCPUs (AMD EPYC, Intel Xeon).", "r²SCAN single point, with a search for lower electronic states, in the DFT code, 2 runs (96 atoms): 659 to 1,134 s each on 8 vCPUs (AMD EPYC, Intel Xeon).", "PBEsol stresses of the perfect crystal, for its lattice, in the DFT code (2 atoms): 13 s on 16 vCPUs (AMD EPYC).", "PBEsol single point, with a search for lower electronic states, in the DFT code, 2 runs (96 atoms): 295 to 544 s each on 8 vCPUs (AMD EPYC, Intel Xeon).", "RPBE stresses of the perfect crystal, for its lattice, in the DFT code (2 atoms): 13 s on 16 vCPUs (AMD EPYC).", "RPBE single point, with a search for lower electronic states, in the DFT code, 2 runs (96 atoms): 255 to 431 s each on 8 vCPUs (AMD EPYC, Intel Xeon).", "r²SCAN relaxation, 5 runs (176 atoms): 229 to 278 s each on 16 vCPUs (AMD EPYC).", "r²SCAN single point, with a search for lower electronic states, in the DFT code, 2 runs (176 atoms): 58 to 324 s each on one H200.", "r²SCAN single point, with a search for lower electronic states, in the DFT code, 4 runs (176 atoms): 1,056 to 3,498 s each on 16 vCPUs (AMD EPYC, Intel Xeon).", "PBEsol single point, with a search for lower electronic states, in the DFT code, 2 runs (176 atoms): 28 to 49 s each on one H100.", "PBEsol single point, with a search for lower electronic states, in the DFT code, 2 runs (176 atoms): 25 to 26 s each on one H200.", "RPBE single point, with a search for lower electronic states, in the DFT code, 2 runs (176 atoms): 30 to 45 s each on one H100.", "RPBE single point, with a search for lower electronic states, in the DFT code, 2 runs (176 atoms): 29 to 32 s each on one H200.", "r²SCAN relaxation, in which at least one calculation stopped for want of memory: 288 s on 16 vCPUs (AMD EPYC).", "r²SCAN relaxation (176 atoms): 170 s on one H200.", "r²SCAN relaxation, 4 runs (176 to 177 atoms): 108 to 218 s each on one H100.", "r²SCAN single point, with a search for lower electronic states, in the DFT code (176 atoms): 111 s on one H100."]}